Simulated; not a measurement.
{"material": "P4₂/mnm RuO₂(101) on Pmc2₁ InGaN₂(110) [wurtzite (10-10)]", "family": "metals on semiconductors and insulators", "design": {"substrate": "InGaN2", "film": "RuO2", "fit": 1}, "method": "One abrupt interface between two stoichiometric slabs in vacuum, at 0 K, with the film strained to the substrate. Indices are on the axes of each space group's standard setting. Each crystal was relaxed beforehand in r²SCAN+rVV10 in VASP. The learned potential PET-MAD ranked its faces and endings, and with D3 chose the arrangement, and but for magnetic metals and some other magnets set the film's thinning and inner displacements and each slab's far face, which DFT holds as they are. r²SCAN+rVV10 in our DFT code (PAW, 480 eV, dipole correction) relaxed up to 6 Å on each side of the interface, and the same atoms of each slab alone, for up to three pairs of endings. The values are those of the pair with the highest work of separation less the cost of its two cuts, which is the potential's less what the bare slabs gain in DFT. Band edges are those of the unstrained bulk crystals in HSE06, plus any spin–orbit shift from r²SCAN in VASP, lined up by the atoms' potentials in each slab's middle, and followed to the interface along any field there.", "check_against_measurements": {"summary": "The barriers were compared with published measurements on 249 pairs, whatever face was measured and with a pair's two barriers related by its measured gap, and were 0.45 eV off for electrons and 0.53 for holes (root mean square), with the largest misses on wide gaps. Their differences between two substrates under one metal beat predicting none, though for electrons only narrowly without the gaps of over 5 eV, but those between two metals on one substrate didn't: they were 0.44 eV off against 0.38, though 70% of those measured at 0.2 eV or more had the right sign. The works were compared with those of 62 pairs, mostly from liquid drops on ceramics or glass and then raised by 28% (the median by which the solid metals' calculated surface energies exceed their liquids' measured surface tensions), and were 0.76 J/m² too high on average, most of all on nitrides, SiC and diamond, and their differences were worse than predicting none (1.04 against 0.54 J/m²). The dipole is unchecked. Where two metals' barriers were calculated to differ by 0.65 eV or more, the measured difference was typically a third of that, so a ranking of metals is the calculation's, and may not hold in real contacts. The 25 electron barriers that were calculated at 0.6 eV or less, with 1.5 eV or more for holes, were 0.5 eV too low on average. About a fifth of the library was added after this comparison: most of its magnets, ordered alloys and semimetals, every crystal of over 24 atoms, and those with Pr, Nd or a noble gas. Eleven electron barriers with those metals, seven of them Cr's, were then 0.77 eV off, or 0.43 without Cr on BN, which was 2.2 eV too low. Three more were stopped unfinished.", "properties": {"electron barrier": {"bar": "missed, with an error in a change of substrate of 0.63 eV, against a bar of 0.40 and 1.31 for predicting no change", "least_change_taken_as_resolved": "0.65 eV"}, "hole barrier": {"bar": "missed, with an error in a change of substrate of 0.80 eV, against a bar of 0.40 and 1.71 for predicting no change", "least_change_taken_as_resolved": "0.8 eV"}}, "failed": {"a barrier's change between two metals on one substrate": "an error of 0.44 eV, against a bar of 0.40 and 0.38 for predicting no change", "work of separation": "an error in a change of 1.04 J/m², against a bar of 0.45 and 0.54 for predicting no change"}}, "known_limit": "Against measurements of liquid metals on crystals with a gap, this method's works of separation did worse than predicting no change. They are those of ideal, clean faces, and can be many times the measured ones, above all on diamond, SiC and nitrides.", "warnings": ["InGaN₂ is a small ordered cell, which stands for a crystal whose mixed atoms are usually disordered. Its gap and band edges may differ from a random one's by a few tenths of an eV.", "Nothing tests how far the two crystals would react in time, or whether this interface could be grown. Other faces, endings or oxygen contents can give very different values."], "substrate": {"formula": "InGaN2", "space_group": "Pmc2_1", "lattice_lengths_A": [3.341, 5.848, 5.45], "face": "(110)", "cells_in_the_ending": 1, "outer_planes_before_relaxing": "InGaN₂, InGaN₂ at 1.0 Å, InGaN₂ at 3.0 Å", "on_the_relaxed_bare_face": "each element's outermost atom lies at a depth of 0.0 Å for N, 0.1 Å for In and 0.4 Å for Ga", "hse06_gap_eV": 1.59, "r2scan_rvv10_gap_without_spin_orbit_coupling_eV": 0.82, "spin_orbit_coupling_included": true, "bare_ionisation_energy_eV": 5.95, "bare_electron_affinity_eV": 4.36}, "film": {"formula": "RuO2", "space_group": "P4_2/mnm", "lattice_lengths_A": [4.469, 4.469, 3.11], "face": "(101)", "cells_in_the_ending": 1, "outer_planes_before_relaxing": "O₂, Ru₂ at 0.8 Å, O₂ at 1.6 Å, O₂ at 2.6 Å", "on_the_relaxed_bare_face": "each element's outermost atom lies at a depth of 0.0 Å for O and 0.7 Å for Ru", "note": "The lattice lengths are the unstrained crystal's, and the bare levels the strained film's.", "bare_work_function_eV": 5.34}, "fit": "3 cells of RuO₂(101) on 2 of InGaN₂(110), with [10-1] along [001], in 73.4 Å² and 218 atoms; the film is strained by +0.5% and +0.1% in the plane and −0.2% along its normal", "values": {"electron_barrier_eV": 0.69, "hole_barrier_eV": 0.91, "work_of_separation_J_per_m2": 1.29, "shortest_distance_across_A": 1.92, "interface_dipole_eV": 0.29}, "standard_errors": {}, "definitions": {"electron_barrier_eV": "The substrate's conduction edge less the Fermi level.", "hole_barrier_eV": "The Fermi level less the substrate's valence edge.", "work_of_separation_J_per_m2": "The energy to part the interface into two relaxed slabs, with the film still strained.", "shortest_distance_across_A": "The shortest distance between an atom of the substrate and one of the film.", "interface_dipole_eV": "How far joining raises the film's levels against the substrate's, from where a common vacuum level puts them."}, "search": ["the learned potential PET-MAD, with D3's dispersion, relaxed 32 placings, and has a work of separation of 1.23 J/m² for this one", "InGaN₂ ends, before relaxing and in one cell of its face, in InGaN₂, InGaN₂ at 1.0 Å, InGaN₂ at 3.0 Å", "RuO₂ ends, before relaxing and in one cell of its face, in O₂, Ru₂ at 0.8 Å, O₂ at 1.6 Å, O₂ at 2.6 Å", "InGaN₂'s indices are on its ordered cell's axes, and its (110) is the (10-10) face of its parent wurtzite"], "other_endings": [], "bonding": "shortest distance across 1.92 Å (O–Ga, the film's atom first); contacts within 1.17 times their covalent radii and 0.7 Å of both atoms' shortest: O–Ga 1.4 per nm² at 1.92 Å, O–In 2.7 per nm² at 2.11–2.22 Å, Ru–N 2.7 per nm² at 2.21–2.22 Å, Ru–Ga 1.4 per nm² at 3.02 Å", "structure": {"cell_A": [[5.45, 0.0, 0.0], [0.0, 13.471, 0.0], [0.0, 0.0, 48.0]], "symbols": "N In Ga N N Ga In N N In Ga N N Ga In N N In Ga N N Ga In N N In Ga N N Ga In N N In Ga N N Ga In N N In Ga N N Ga In N N In Ga N N Ga In N N In Ga N N Ga In N N In Ga N N Ga In N N In Ga N N Ga In N N In Ga N N Ga In N N In Ga N N Ga In N N In Ga N N Ga In N N In Ga N N Ga In N N In Ga N N Ga In N N In Ga N N Ga In N O O Ru Ru O O O O Ru Ru O O O O Ru Ru O O O O Ru Ru O O O O Ru Ru O O O O Ru Ru O O O O Ru Ru O O O O Ru Ru O O O O Ru Ru O O O O Ru Ru O O O O Ru Ru O O O O Ru Ru O O O O Ru Ru O O O O Ru Ru O O O O Ru Ru O O", "substrate_atoms": 128, "positions_from_the_learned_potential_A": [[4.9, 2.8, 6.78], [2.86, 2.74, 6.87], [2.87, 6.05, 7.1], [4.65, 5.94, 6.76], [1.91, 4.49, 7.58], [5.41, 4.43, 7.61], [5.43, 0.95, 7.61], [2.13, 0.94, 7.77], [4.9, 4.47, 9.59], [2.73, 4.39, 9.65], [2.75, 0.98, 9.7], [4.67, 0.87, 9.67], [1.94, 6.16, 10.51], [5.44, 6.08, 10.57], [5.43, 2.64, 10.58], [2.16, 2.58, 10.65], [4.9, 6.12, 12.47], [2.73, 6.06, 12.5], [2.73, 2.63, 12.54], [4.68, 2.55, 12.59], [1.95, 1.09, 13.42], [0.01, 1.0, 13.47], [0.0, 4.31, 13.51], [2.17, 4.25, 13.54], [4.9, 1.04, 15.37], [2.73, 0.98, 15.4], [2.73, 4.29, 15.44], [4.68, 4.2, 15.49], [1.95, 2.75, 16.32], [0.01, 2.66, 16.37], [0.0, 5.96, 16.41], [2.17, 5.91, 16.44], [4.9, 2.7, 18.27], [2.73, 2.64, 18.31], [2.73, 5.95, 18.34], [4.68, 5.86, 18.39], [1.95, 4.4, 19.22], [0.01, 4.32, 19.27], [0.0, 0.88, 19.31], [2.17, 0.83, 19.34], [4.9, 4.36, 21.17], [2.73, 4.3, 21.21], [2.73, 0.87, 21.24], [4.68, 0.78, 21.29], [1.95, 6.06, 22.12], [0.01, 5.97, 22.17], [0.0, 2.54, 22.21], [2.17, 2.49, 22.24], [4.89, 6.0, 24.06], [2.71, 5.95, 24.13], [2.73, 2.47, 24.15], [4.68, 2.42, 24.21], [1.95, 0.98, 25.17], [0.0, 0.88, 25.09], [0.03, 4.2, 25.09], [2.19, 4.08, 25.05], [4.84, 0.91, 26.98], [2.67, 0.93, 27.29], [2.75, 4.18, 26.95], [4.67, 4.11, 27.13], [1.93, 2.86, 28.02], [0.06, 2.54, 27.81], [0.11, 5.94, 27.78], [2.11, 5.84, 27.4], [4.9, 9.53, 6.78], [2.86, 9.47, 6.87], [2.87, 12.79, 7.1], [4.65, 12.67, 6.76], [1.91, 11.23, 7.58], [5.41, 11.16, 7.61], [5.43, 7.68, 7.61], [2.13, 7.67, 7.77], [4.9, 11.2, 9.59], [2.73, 11.12, 9.65], [2.75, 7.71, 9.7], [4.67, 7.61, 9.67], [1.94, 12.89, 10.51], [5.44, 12.81, 10.57], [5.43, 9.37, 10.58], [2.16, 9.32, 10.65], [4.9, 12.86, 12.47], [2.73, 12.8, 12.5], [2.73, 9.37, 12.54], [4.68, 9.28, 12.59], [1.95, 7.82, 13.42], [0.01, 7.74, 13.47], [0.0, 11.04, 13.51], [2.17, 10.98, 13.54], [4.9, 7.78, 15.37], [2.73, 7.72, 15.4], [2.73, 11.02, 15.44], [4.68, 10.94, 15.49], [1.95, 9.48, 16.32], [0.01, 9.4, 16.37], [0.0, 12.7, 16.41], [2.17, 12.64, 16.44], [4.9, 9.43, 18.27], [2.73, 9.38, 18.31], [2.73, 12.68, 18.34], [4.68, 12.6, 18.39], [1.95, 11.14, 19.22], [0.01, 11.05, 19.27], [0.0, 7.62, 19.31], [2.17, 7.56, 19.34], [4.9, 11.09, 21.17], [2.73, 11.04, 21.21], [2.73, 7.6, 21.24], [4.68, 7.52, 21.29], [1.95, 12.8, 22.12], [0.01, 12.71, 22.17], [0.0, 9.28, 22.21], [2.17, 9.22, 22.24], [4.87, 12.78, 24.06], [2.7, 12.72, 24.16], [2.71, 9.32, 24.12], [4.65, 9.22, 24.17], [1.93, 7.77, 24.92], [0.01, 7.65, 24.96], [5.43, 10.99, 25.07], [2.14, 10.9, 25.19], [4.86, 7.71, 26.82], [2.74, 7.72, 26.91], [2.65, 10.91, 27.16], [4.6, 10.86, 27.06], [1.89, 9.3, 27.94], [0.09, 9.31, 27.59], [5.4, 12.57, 28.09], [2.1, 12.51, 28.18], [2.45, 13.21, 41.24], [5.17, 12.86, 41.24], [3.68, 12.02, 40.51], [0.95, 0.57, 40.51], [4.76, 1.59, 39.77], [2.04, 2.02, 39.77], [0.76, 13.29, 38.75], [3.49, 12.77, 38.75], [1.88, 11.89, 38.0], [4.6, 0.71, 38.01], [3.0, 1.54, 37.22], [0.27, 2.07, 37.22], [4.42, 13.3, 36.22], [1.71, 12.77, 36.23], [0.1, 11.91, 35.45], [2.82, 0.68, 35.46], [1.21, 1.54, 34.68], [3.93, 2.08, 34.68], [2.65, 13.31, 33.69], [5.38, 12.76, 33.69], [3.74, 11.91, 32.94], [1.06, 0.69, 32.9], [4.89, 1.52, 32.2], [2.11, 2.12, 32.12], [0.89, 13.31, 31.11], [3.57, 12.75, 31.19], [2.0, 11.88, 30.3], [4.58, 0.69, 30.48], [3.1, 1.44, 29.73], [0.22, 2.08, 29.65], [2.45, 4.23, 41.24], [5.17, 3.88, 41.24], [3.68, 3.04, 40.51], [0.95, 5.06, 40.51], [4.76, 6.08, 39.77], [2.04, 6.51, 39.77], [0.76, 4.31, 38.75], [3.49, 3.79, 38.75], [1.88, 2.91, 38.0], [4.6, 5.2, 38.01], [3.0, 6.03, 37.22], [0.27, 6.56, 37.22], [4.42, 4.32, 36.22], [1.71, 3.79, 36.23], [0.1, 2.93, 35.45], [2.82, 5.17, 35.46], [1.21, 6.02, 34.66], [3.93, 6.56, 34.7], [2.65, 4.33, 33.66], [5.38, 3.77, 33.66], [3.73, 2.92, 32.87], [1.04, 5.15, 32.86], [4.86, 6.02, 32.18], [2.12, 6.6, 32.15], [0.85, 4.3, 31.04], [3.56, 3.73, 31.05], [1.93, 2.82, 30.2], [4.58, 5.23, 30.45], [3.13, 6.17, 29.77], [0.31, 6.69, 29.74], [2.45, 8.72, 41.24], [5.17, 8.37, 41.24], [3.68, 7.53, 40.51], [0.95, 9.55, 40.51], [4.76, 10.57, 39.77], [2.04, 11.0, 39.77], [0.76, 8.8, 38.75], [3.49, 8.28, 38.75], [1.88, 7.4, 38.0], [4.6, 9.69, 38.01], [3.0, 10.52, 37.22], [0.27, 11.05, 37.22], [4.42, 8.81, 36.22], [1.71, 8.28, 36.23], [0.1, 7.42, 35.45], [2.82, 9.66, 35.46], [1.22, 10.52, 34.7], [3.93, 11.06, 34.71], [2.65, 8.82, 33.7], [5.38, 8.27, 33.69], [3.76, 7.43, 32.92], [1.05, 9.68, 32.94], [4.88, 10.52, 32.23], [2.12, 11.09, 32.18], [0.87, 8.86, 31.17], [3.58, 8.32, 31.2], [1.96, 7.45, 30.42], [4.64, 9.75, 30.49], [3.18, 10.59, 29.8], [0.34, 11.13, 29.7]], "relaxed_positions_A": [[4.9, 2.8, 6.78], [2.86, 2.74, 6.87], [2.87, 6.05, 7.1], [4.65, 5.94, 6.76], [1.91, 4.49, 7.58], [5.41, 4.43, 7.61], [5.43, 0.95, 7.61], [2.13, 0.94, 7.77], [4.9, 4.47, 9.59], [2.73, 4.39, 9.65], [2.75, 0.98, 9.7], [4.67, 0.87, 9.67], [1.94, 6.16, 10.51], [5.44, 6.08, 10.57], [5.43, 2.64, 10.58], [2.16, 2.58, 10.65], [4.9, 6.12, 12.47], [2.73, 6.06, 12.5], [2.73, 2.63, 12.54], [4.68, 2.55, 12.59], [1.95, 1.09, 13.42], [0.01, 1.0, 13.47], [0.0, 4.31, 13.51], [2.17, 4.25, 13.54], [4.9, 1.04, 15.37], [2.73, 0.98, 15.4], [2.73, 4.29, 15.44], [4.68, 4.2, 15.49], [1.95, 2.75, 16.32], [0.01, 2.66, 16.37], [0.0, 5.96, 16.41], [2.17, 5.91, 16.44], [4.9, 2.7, 18.27], [2.73, 2.64, 18.31], [2.73, 5.95, 18.34], [4.68, 5.86, 18.39], [1.95, 4.4, 19.22], [0.01, 4.32, 19.27], [0.0, 0.88, 19.31], [2.17, 0.83, 19.34], [4.9, 4.36, 21.17], [2.73, 4.3, 21.21], [2.73, 0.87, 21.24], [4.68, 0.78, 21.29], [1.95, 6.06, 22.12], [0.01, 5.97, 22.17], [0.0, 2.54, 22.21], [2.17, 2.49, 22.24], [4.89, 6.0, 24.07], [2.72, 5.96, 24.12], [2.73, 2.46, 24.15], [4.68, 2.42, 24.21], [1.96, 0.98, 25.17], [0.01, 0.87, 25.09], [0.03, 4.19, 25.08], [2.19, 4.08, 25.05], [4.85, 0.9, 26.99], [2.68, 0.93, 27.28], [2.77, 4.17, 26.95], [4.69, 4.1, 27.13], [1.95, 2.85, 28.02], [0.08, 2.53, 27.8], [0.13, 5.93, 27.76], [2.17, 5.84, 27.47], [4.9, 9.53, 6.78], [2.86, 9.47, 6.87], [2.87, 12.79, 7.1], [4.65, 12.67, 6.76], [1.91, 11.23, 7.58], [5.41, 11.16, 7.61], [5.43, 7.68, 7.61], [2.13, 7.67, 7.77], [4.9, 11.2, 9.59], [2.73, 11.12, 9.65], [2.75, 7.71, 9.7], [4.67, 7.61, 9.67], [1.94, 12.89, 10.51], [5.44, 12.81, 10.57], [5.43, 9.37, 10.58], [2.16, 9.32, 10.65], [4.9, 12.86, 12.47], [2.73, 12.8, 12.5], [2.73, 9.37, 12.54], [4.68, 9.28, 12.59], [1.95, 7.82, 13.42], [0.01, 7.74, 13.47], [0.0, 11.04, 13.51], [2.17, 10.98, 13.54], [4.9, 7.78, 15.37], [2.73, 7.72, 15.4], [2.73, 11.02, 15.44], [4.68, 10.94, 15.49], [1.95, 9.48, 16.32], [0.01, 9.4, 16.37], [0.0, 12.7, 16.41], [2.17, 12.64, 16.44], [4.9, 9.43, 18.27], [2.73, 9.38, 18.31], [2.73, 12.68, 18.34], [4.68, 12.6, 18.39], [1.95, 11.14, 19.22], [0.01, 11.05, 19.27], [0.0, 7.62, 19.31], [2.17, 7.56, 19.34], [4.9, 11.09, 21.17], [2.73, 11.04, 21.21], [2.73, 7.6, 21.24], [4.68, 7.52, 21.29], [1.95, 12.8, 22.12], [0.01, 12.71, 22.17], [0.0, 9.28, 22.21], [2.17, 9.22, 22.24], [4.88, 12.77, 24.06], [2.7, 12.72, 24.16], [2.72, 9.31, 24.13], [4.66, 9.22, 24.17], [1.94, 7.76, 24.93], [0.02, 7.65, 24.96], [5.43, 10.98, 25.08], [2.14, 10.9, 25.18], [4.88, 7.71, 26.84], [2.76, 7.72, 26.92], [2.66, 10.91, 27.15], [4.6, 10.85, 27.08], [1.9, 9.32, 27.93], [0.09, 9.3, 27.64], [5.4, 12.56, 28.08], [2.1, 12.51, 28.18], [2.45, 13.21, 41.25], [5.17, 12.86, 41.25], [3.68, 12.02, 40.52], [0.96, 0.56, 40.52], [4.77, 1.59, 39.78], [2.04, 2.02, 39.78], [0.77, 13.29, 38.76], [3.49, 12.77, 38.76], [1.88, 11.89, 38.02], [4.61, 0.71, 38.02], [3.0, 1.54, 37.23], [0.28, 2.07, 37.23], [4.42, 13.3, 36.23], [1.71, 12.77, 36.24], [0.1, 11.91, 35.46], [2.82, 0.68, 35.47], [1.21, 1.54, 34.7], [3.92, 2.07, 34.7], [2.67, 13.3, 33.69], [5.39, 12.77, 33.7], [3.75, 11.9, 32.94], [1.06, 0.68, 32.92], [4.89, 1.53, 32.22], [2.11, 2.1, 32.14], [0.9, 13.31, 31.12], [3.58, 12.75, 31.19], [2.0, 11.89, 30.31], [4.58, 0.72, 30.5], [3.08, 1.43, 29.78], [0.2, 2.08, 29.66], [2.45, 4.23, 41.25], [5.17, 3.88, 41.25], [3.68, 3.04, 40.52], [0.96, 5.06, 40.52], [4.77, 6.08, 39.78], [2.04, 6.51, 39.78], [0.77, 4.31, 38.76], [3.49, 3.79, 38.76], [1.88, 2.91, 38.02], [4.61, 5.2, 38.02], [3.0, 6.03, 37.23], [0.28, 6.56, 37.23], [4.42, 4.32, 36.23], [1.71, 3.79, 36.24], [0.1, 2.92, 35.46], [2.82, 5.17, 35.47], [1.2, 6.02, 34.69], [3.93, 6.56, 34.71], [2.66, 4.32, 33.67], [5.38, 3.78, 33.68], [3.73, 2.92, 32.89], [1.03, 5.14, 32.9], [4.85, 6.02, 32.19], [2.12, 6.58, 32.17], [0.85, 4.29, 31.08], [3.54, 3.72, 31.07], [1.92, 2.82, 30.23], [4.6, 5.2, 30.46], [3.12, 6.14, 29.84], [0.33, 6.61, 29.74], [2.45, 8.72, 41.25], [5.17, 8.37, 41.25], [3.68, 7.53, 40.52], [0.96, 9.55, 40.52], [4.77, 10.57, 39.78], [2.04, 11.0, 39.78], [0.77, 8.8, 38.76], [3.49, 8.28, 38.76], [1.88, 7.4, 38.02], [4.61, 9.69, 38.02], [3.0, 10.52, 37.23], [0.28, 11.05, 37.23], [4.42, 8.81, 36.23], [1.71, 8.28, 36.24], [0.1, 7.42, 35.46], [2.82, 9.66, 35.47], [1.21, 10.52, 34.71], [3.93, 11.05, 34.72], [2.66, 8.81, 33.7], [5.38, 8.28, 33.7], [3.75, 7.43, 32.93], [1.05, 9.68, 32.94], [4.89, 10.53, 32.24], [2.12, 11.08, 32.18], [0.88, 8.83, 31.17], [3.59, 8.32, 31.19], [1.95, 7.42, 30.42], [4.65, 9.75, 30.49], [3.18, 10.58, 29.83], [0.35, 11.11, 29.71]], "largest_force_eV_per_A": 0.018}, "run_times": ["structure search with the learned potential PET-MAD and D3 (218 atoms): 345 s on 16 vCPUs (Intel Xeon).", "r²SCAN+rVV10 potentials and edges of a bulk crystal in our DFT code (8 atoms): 4 s on 16 vCPUs (AMD EPYC).", "HSE06 band edges of a bulk crystal in our DFT code (8 atoms): 22 s on 16 vCPUs (AMD EPYC).", "r²SCAN+rVV10 relaxation of a slab in our DFT code, 3 runs (90 to 218 atoms): 133 to 1,042 s each on 16 vCPUs (AMD EPYC).", "r²SCAN+rVV10 single point of a slab in our DFT code (218 atoms): 437 s on 60 vCPUs (AMD EPYC).", "r²SCAN+rVV10 single point of a slab in our DFT code, 2 runs (90 to 128 atoms): 129 to 173 s each on 16 vCPUs (AMD EPYC)."]}